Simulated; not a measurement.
{"film": "amorphous In–Ga–Zn oxide (In:Ga:Zn = 2:3:1)", "defect": "an oxygen vacancy", "series": "Oxygen vacancies in amorphous In–Ga–Zn oxide (In:Ga:Zn = 2:3:1), from site to site", "method": "Plane-wave PAW DFT in our DFT code, at the one k-point (¼, ¼, ¼) and at the film's own fixed lattice. r²SCAN found the structures, with the middle of a smooth cutoff at 330 eV in the searches and then at 540 eV. HSE06, DD-PBE0 and HISS are single points at those structures, at 510 eV. DD-PBE0 has 1/ε∞ = 0.282 of exact exchange, by the film's calculated ε∞, and HISS is a double range-separated hybrid. An even number of electrons was relaxed without spin, and then tested for a lower magnetic state in r²SCAN, but in the hybrids only at saddles with a narrow gap. \"HSE06, relaxed\" is no single point, but has each structure converged again in HSE06. At each charge DFT relaxed starting structures about the site, and for a full shell that stayed there a learned potential proposed more. The lowest form at the site was taken, which needn't be the lowest in the cell. Where hops were searched, it then settled, step by step, into any lower minimum that it reaches with its electrons kept, either over less than 0.2 eV or, if that minimum is no hop away, by a way no higher than its lowest hop. Values are for the settled form unless they say otherwise. A vacancy lies at that O site of the perfect film which is left over when all O are matched to those by the least movement, so it can move while trapped electrons stay on some of the same metals. An ionised one often settles at another site, and its main level then includes that move. Annealing, which wasn't done, would let an ionised one find lower sites and the glass close up further about it, and so raise its levels. A hop moves an O or H by over 1.5 Å to another site, or changes what an H is bonded to. It keeps any trapped electrons at every minimum and saddle on its way, and in r²SCAN has a barrier back of at least 0.15 eV. Its barrier is r²SCAN's highest saddle over the start, with no zero-point energy or correction for images. Where it has several, those within 0.1 eV of that one were tested too, and some lower ones, as where its prefactor is large. Its rate adds the waiting time over any of them that lengthens the wait by a quarter or more in some method. An untested one may still be the slowest. A rate is along that one way, and counts no time in any minimum but the start. A hop's end may fall further. A single hop may be undone, so these aren't the activation energies of diffusion. Climbing-image nudged elastic bands (NEBs) ran towards the likeliest neighbouring minima. A saddle was sought at each hump, and any that converged was relaxed down both sides, until saddles, or NEBs with no hump, joined the two ends, or a few rounds had run. The lowest hops found are given, with each sort of end in turn. Rates are from harmonic transition-state theory with quantum modes and no thermal expansion, times Skodje and Truhlar's tunnelling factor for a parabolic barrier. A prefactor is one saddle's rate divided by exp(−barrier/kT), so it includes the zero-point energy, which the barrier leaves out. Every method's rate has r²SCAN's prefactor, in which any other mode within 15 cm⁻¹ of zero counts as 15. The modes are the whole cell's, at the lower cutoff. Structures and charges are r²SCAN's. In, Ga and Zn count as bonded to O within 2.65, 2.35 and 2.5 Å, and to H within 2.45, 2.2 and 2.25. A bond to O is broken or made if it passes that by 0.15 Å on both sides. Coordinates are in Å from the O, the vacant site, the H or the middle of two H.", "film's_making": "The film is modelled by 8 cubic, periodic and stoichiometric cells of 174 atoms, with no surface and no hydrogen of their own. A learned potential cooled each from a melt, at 10 K/ps from 1,900 to 700 K, at no pressure. r²SCAN relaxed the cells to zero pressure, though a cube keeps a shear stress of about 1 GPa, and aged them: it put a vacancy (neutral, and +2) or a proton at each O, or a hydride beside each metal atom, relaxed, undid that and relaxed again, and kept any form that was over 0.04 eV lower with no O–O or metal–metal bond. A wider search can still find lower ones. A sputtered or ALD film isn't made so, and its structure may differ.", "known_errors": "At 34 sites r²SCAN's search was repeated with twice the effort and another seed. Of their 50 lowest barriers, 37 stayed within 0.05 eV. The rest moved by a median of 24%, and three several-fold, mostly as the defect began in another form. At the full cutoff and with opposite finite differences, 12 hops' r²SCAN prefactors moved by 0.08 of a decade (root mean square; 20%), but the harmonic approximation itself wasn't tested. Converged again in cells eight times as large, in r²SCAN at the lower cutoff, 61 barriers moved by 0.10 eV (root mean square; 12% of their mean), and most where the defect rearranges the film widely. Nine more had saddles whose filled level lay over r²SCAN's conduction edge or within 0.3 eV of it, and at least four of those ionised. Even with their electrons kept at the defect, the nine fell by 25% on average (17% in HSE06 at those structures), and two by over 75%. At the same structures, 31 r²SCAN barriers differed in VASP by 0.05 eV (root mean square; 6%). Against the RPA at the same structures, 36 barriers of defects with H were on average 12% lower in r²SCAN, and 7 to 8% in HSE06 and DD-PBE0, while HISS's scattered by 12%. For 24 of bare vacancies, the root mean square difference was 5% in HSE06 and DD-PBE0, 10% in r²SCAN and 14% in HISS. ", "lab_check": "We found no measured barrier or rate that is known to be this defect's, so these values are unchecked. Models of films' anneals and transistors' drift that were built on like calculations have missed their tests against measurements.", "cell": {"atoms": "In24 Ga36 Zn12 O102", "side_Å": 12.95, "film's_density_g/cm³": 5.81}, "site": "cell 3, site 137 (InGaZn2), an O that was chosen at random, apart from its cell's others", "charges": [{"charge": "+2", "start": {"vacant_O_site_in_the_perfect_film,_which_isn't_the_chosen_one": {"its_metals_(and_how_many_O_each_has)": "Ga at 1.96 Å (4 O), Ga at 2.02 Å (5 O), In at 2.19 Å (6 O), In at 2.35 Å (6 O)", "Bader_charge_e": -1.31, "electron's_potential_energy_over_the_mean_at_O_eV": -0.25}}, "search": "34 relaxations at neighbouring places, 63 NEBs and 71 saddles, after pooling with another search in this cell", "hops": [{"hop": "the vacancy moves", "saddles_on_the_way": 3, "at_the_highest": "a rearrangement on the way", "film's_change": {"furthest_move": "O by 1.96 Å", "move_over_0.5_Å": "2 O, 1 Ga, 1 Zn and 1 In", "bonds_broken": "4 In–O, 2 Ga–O and 1 Zn–O", "bonds_made": "3 In–O, 3 Ga–O and 1 Zn–O"}, "saddle": {"its_unstable_mode_moves_most": "Ga", "moving_O's_metals": "Ga at 1.89 Å (4 O), Ga at 2.13 Å (5 O), In at 2.20 Å (5 O)", "atoms_within_3.5_Å_of_the_moving_O_xyz": "O 0.00 0.00 0.00; Ga 1.23 1.43 0.02; Ga -0.25 -0.89 1.92; In -1.78 1.04 -0.77; Ga 0.63 -2.11 -0.82; O -0.03 -2.44 0.86; O -1.04 2.56 0.50; O 1.77 -0.68 2.15; O 2.85 0.74 -0.41; O -2.75 -0.74 -1.07; O 1.47 2.20 1.70; O 1.05 2.72 -1.37; O -0.39 0.53 3.21; O -0.44 -2.34 -2.25; O 2.44 -2.19 -0.81", "imaginary_wavenumber_cm⁻¹": 98}, "end": {"metals_about_the_emptied_site": "In3Zn"}, "end_over_the_start_eV": {"r²SCAN": 0.01, "HSE06": 0.14, "DD-PBE0": 0.19, "HISS": 0.4, "HSE06, relaxed": 0.16}, "barrier_eV": {"r²SCAN": 0.4, "HSE06": 0.42, "DD-PBE0": 0.44, "HISS": 0.5, "HSE06, relaxed": 0.4}, "barrier's_range_across_methods": {"eV": 0.1, "percent_of_their_mean": 23}, "zero-point_change_eV": -0.02, "other_saddles_that_slow_it": [{"over_r²SCAN's_highest_eV": {"r²SCAN": -0.01, "HSE06": 0.08, "DD-PBE0": 0.12, "HISS": 0.22}, "imaginary_wavenumber_cm⁻¹": 67, "zero-point_change_eV": -0.06, "prefactor_THz": {"100 °C": 16.0, "250 °C": 12.0, "400 °C": 11.0}}], "rates": {"100 °C": {"prefactor_THz": 7.8, "log10_of_the_rate_per_second": {"r²SCAN": 7.4, "HSE06": 6.3, "DD-PBE0": 5.7, "HISS": 3.5, "HSE06, relaxed": 6.6}, "range_in_decades": 3.9}, "250 °C": {"prefactor_THz": 7.6, "log10_of_the_rate_per_second": {"r²SCAN": 8.9, "HSE06": 8.1, "DD-PBE0": 7.7, "HISS": 6.1, "HSE06, relaxed": 8.3}, "range_in_decades": 2.7}, "400 °C": {"prefactor_THz": 7.6, "log10_of_the_rate_per_second": {"r²SCAN": 9.7, "HSE06": 9.1, "DD-PBE0": 8.8, "HISS": 7.6, "HSE06, relaxed": 9.3}, "range_in_decades": 2.1}}, "notes": ["Its rates count the other saddle given too, while the barrier and the prefactor beside them are those of r²SCAN's highest alone. A height over it is from single points at both saddles, as the search left them, with spin tested only at a narrow gap. Relaxed HSE06 takes HSE06's."]}, {"hop": "the vacancy moves", "saddles_on_the_way": 2, "film's_change": {"furthest_move": "O by 2.03 Å", "move_over_0.5_Å": "8 O, 2 Ga and 1 In", "bonds_broken": "3 In–O, 4 Ga–O and 2 Zn–O", "bonds_made": "3 In–O, 4 Ga–O and 1 Zn–O"}, "saddle": {"its_unstable_mode_moves_most": "O", "moving_O's_metals": "Ga at 1.78 Å (4 O), In at 2.03 Å (6 O)", "atoms_within_3.5_Å_of_the_moving_O_xyz": "O 0.00 0.00 0.00; Ga 1.08 1.23 -0.69; In -1.62 -1.21 0.17; Ga 0.92 -1.54 -1.83; O -0.68 -0.86 2.34; O 1.13 0.30 -2.31; O 0.59 2.71 0.42; O 2.57 -0.92 0.67; O -0.71 -2.38 -1.37; In -1.51 1.27 2.20; In 1.39 -1.12 2.49; O -2.94 0.22 1.11; O 2.15 0.94 2.38; O 2.95 1.70 -0.60", "imaginary_wavenumber_cm⁻¹": 178}, "end": {"metals_about_the_emptied_site": "InGaZn"}, "end_over_the_start_eV": {"r²SCAN": -0.01, "HSE06": 0.0, "DD-PBE0": 0.0, "HISS": -0.01, "HSE06, relaxed": 0.0}, "barrier_eV": {"r²SCAN": 0.74, "HSE06": 0.77, "DD-PBE0": 0.79, "HISS": 0.86, "HSE06, relaxed": 0.72}, "barrier's_range_across_methods": {"eV": 0.14, "percent_of_their_mean": 19}, "zero-point_change_eV": -0.02, "rates": {"100 °C": {"prefactor_THz": 59.0, "log10_of_the_rate_per_second": {"r²SCAN": 3.8, "HSE06": 3.4, "DD-PBE0": 3.2, "HISS": 2.1, "HSE06, relaxed": 4.0}, "range_in_decades": 1.9}, "250 °C": {"prefactor_THz": 60.0, "log10_of_the_rate_per_second": {"r²SCAN": 6.7, "HSE06": 6.4, "DD-PBE0": 6.2, "HISS": 5.5, "HSE06, relaxed": 6.8}, "range_in_decades": 1.4}, "400 °C": {"prefactor_THz": 61.0, "log10_of_the_rate_per_second": {"r²SCAN": 8.3, "HSE06": 8.1, "DD-PBE0": 7.9, "HISS": 7.3, "HSE06, relaxed": 8.4}, "range_in_decades": 1.1}}}, {"hop": "the vacancy moves", "saddles_on_the_way": 4, "at_the_highest": "a rearrangement on the way", "film's_change": {"furthest_move": "O by 2.93 Å", "move_over_0.5_Å": "5 O and 1 In", "bonds_broken": "1 In–O, 2 Ga–O and 3 Zn–O", "bonds_made": "4 In–O, 1 Ga–O and 2 Zn–O"}, "saddle": {"its_unstable_mode_moves_most": "Zn", "moving_O's_metals": "Ga at 1.95 Å (4 O), Zn at 1.95 Å (4 O), In at 2.24 Å (6 O)", "atoms_within_3.5_Å_of_the_moving_O_xyz": "O 0.00 0.00 0.00; Ga -1.90 0.01 -0.43; Zn -0.68 0.66 1.71; In 0.44 -1.98 -0.95; Zn 2.38 0.32 1.02; O -1.87 -1.85 -0.60; O 0.62 -0.84 -2.61; O 2.00 2.11 0.63; O -2.73 0.73 1.02; O -1.18 -0.90 2.67; O 0.23 -2.97 0.80; O -0.57 2.46 2.11; O -2.54 0.91 -1.89; Ga 1.58 0.69 -2.98", "imaginary_wavenumber_cm⁻¹": 65}, "end": {"metals_about_the_emptied_site": "InGaZn"}, "end_over_the_start_eV": {"r²SCAN": -0.29, "HSE06": -0.29, "DD-PBE0": -0.3, "HISS": -0.32, "HSE06, relaxed": -0.28}, "barrier_eV": {"r²SCAN": 1.39, "HSE06": 1.3, "DD-PBE0": 1.27, "HISS": 1.17, "HSE06, relaxed": 1.31}, "barrier's_range_across_methods": {"eV": 0.22, "percent_of_their_mean": 17}, "zero-point_change_eV": 0.07, "other_saddles_that_slow_it": [{"over_r²SCAN's_highest_eV": {"r²SCAN": -0.08, "HSE06": -0.15, "DD-PBE0": -0.16, "HISS": -0.18}, "imaginary_wavenumber_cm⁻¹": 58, "zero-point_change_eV": 0.08, "prefactor_THz": {"100 °C": 0.1, "250 °C": 0.16, "400 °C": 0.19}}, {"over_r²SCAN's_highest_eV": {"r²SCAN": -0.09, "HSE06": -0.07, "DD-PBE0": -0.06, "HISS": -0.06}, "imaginary_wavenumber_cm⁻¹": 101, "zero-point_change_eV": 0.06, "prefactor_THz": {"100 °C": 0.23, "250 °C": 0.33, "400 °C": 0.39}}], "rates": {"100 °C": {"prefactor_THz": 0.16, "log10_of_the_rate_per_second": {"r²SCAN": -7.6, "HSE06": -6.4, "DD-PBE0": -6.0, "HISS": -4.6, "HSE06, relaxed": -6.5}, "range_in_decades": 3.0}, "250 °C": {"prefactor_THz": 0.24, "log10_of_the_rate_per_second": {"r²SCAN": -2.1, "HSE06": -1.2, "DD-PBE0": -1.0, "HISS": 0.0, "HSE06, relaxed": -1.3}, "range_in_decades": 2.2}, "400 °C": {"prefactor_THz": 0.29, "log10_of_the_rate_per_second": {"r²SCAN": 0.9, "HSE06": 1.6, "DD-PBE0": 1.8, "HISS": 2.6, "HSE06, relaxed": 1.5}, "range_in_decades": 1.7}}, "notes": ["Its rates count the other saddles given too, while the barrier and the prefactor beside them are those of r²SCAN's highest alone. A height over it is from single points at both saddles, as the search left them, with spin tested only at a narrow gap. Relaxed HSE06 takes HSE06's."]}, {"hop": "the vacancy moves", "saddles_on_the_way": 4, "at_the_highest": "a rearrangement on the way", "film's_change": {"furthest_move": "O by 2.89 Å", "move_over_0.5_Å": "7 O, 2 In, 2 Ga and 1 Zn", "bonds_broken": "6 In–O, 3 Ga–O and 3 Zn–O", "bonds_made": "5 In–O, 3 Ga–O and 2 Zn–O"}, "saddle": {"its_unstable_mode_moves_most": "In", "moving_O's_metals": "Zn at 1.93 Å (4 O), Ga at 2.15 Å (5 O), In at 2.37 Å (6 O), In at 2.46 Å (6 O), In at 2.56 Å (6 O)", "atoms_within_3.5_Å_of_the_moving_O_xyz": "O 0.00 0.00 0.00; Zn 0.23 1.53 -1.15; Ga 1.58 -1.46 -0.07; In -2.27 0.64 0.28; In -1.01 -1.94 -1.13; O 0.06 -2.39 0.65; In -0.03 -0.63 2.48; O 2.02 -0.73 1.68; O 1.02 -2.04 -1.77; O -1.96 1.56 -1.53; O -2.09 -0.22 2.16; O 0.52 0.99 -2.97; O 0.91 1.39 2.84; O -2.99 -1.16 -0.76; O 0.24 3.28 -0.49; O -1.84 2.47 1.37; Ga -1.36 0.79 -3.07", "imaginary_wavenumber_cm⁻¹": 54}, "end": {"metals_about_the_emptied_site": "In2Ga"}, "end_over_the_start_eV": {"r²SCAN": 0.26, "HSE06": 0.25, "DD-PBE0": 0.29, "HISS": 0.41, "HSE06, relaxed": 0.27}, "barrier_eV": {"r²SCAN": 1.44, "HSE06": 1.4, "DD-PBE0": 1.4, "HISS": 1.44, "HSE06, relaxed": 1.4}, "barrier's_range_across_methods": {"eV": 0.04, "percent_of_their_mean": 3}, "zero-point_change_eV": 0.03, "other_saddles_that_slow_it": [{"over_r²SCAN's_highest_eV": {"r²SCAN": -0.08, "HSE06": 0.01, "DD-PBE0": 0.06, "HISS": 0.25}, "imaginary_wavenumber_cm⁻¹": 112, "zero-point_change_eV": -0.04, "prefactor_THz": {"100 °C": 36.0, "250 °C": 32.0, "400 °C": 30.0}}, {"over_r²SCAN's_highest_eV": {"r²SCAN": -0.13, "HSE06": -0.25, "DD-PBE0": -0.29, "HISS": -0.45}, "imaginary_wavenumber_cm⁻¹": 58, "zero-point_change_eV": 0.08, "prefactor_THz": {"100 °C": 0.1, "250 °C": 0.16, "400 °C": 0.19}}], "rates": {"100 °C": {"prefactor_THz": 2.2, "log10_of_the_rate_per_second": {"r²SCAN": -7.2, "HSE06": -6.6, "DD-PBE0": -6.7, "HISS": -9.2, "HSE06, relaxed": -6.6}, "range_in_decades": 2.7}, "250 °C": {"prefactor_THz": 2.8, "log10_of_the_rate_per_second": {"r²SCAN": -1.7, "HSE06": -1.1, "DD-PBE0": -1.2, "HISS": -2.8, "HSE06, relaxed": -1.1}, "range_in_decades": 1.7}, "400 °C": {"prefactor_THz": 3.1, "log10_of_the_rate_per_second": {"r²SCAN": 1.3, "HSE06": 1.9, "DD-PBE0": 1.8, "HISS": 0.8, "HSE06, relaxed": 1.9}, "range_in_decades": 1.1}}, "notes": ["Its rates count the other saddles given too, while the barrier and the prefactor beside them are those of r²SCAN's highest alone. A height over it is from single points at both saddles, as the search left them, with spin tested only at a narrow gap. Relaxed HSE06 takes HSE06's."]}, {"hop": "the vacancy moves", "saddles_on_the_way": 2, "film's_change": {"furthest_move": "O by 1.82 Å", "move_over_0.5_Å": "3 O, 3 Ga, 1 Zn and 1 In", "bonds_broken": "2 In–O, 2 Ga–O and 2 Zn–O", "bonds_made": "1 In–O, 2 Ga–O and 2 Zn–O"}, "saddle": {"its_unstable_mode_moves_most": "Ga", "moving_O's_metals": "Ga at 1.91 Å (4 O), In at 2.04 Å (4 O), Ga at 2.27 Å (4 O)", "atoms_within_3.5_Å_of_the_moving_O_xyz": "O 0.00 0.00 0.00; Ga 1.35 -0.74 -1.14; In -0.68 1.88 -0.42; Ga 0.27 0.66 2.15; O 2.62 0.55 -0.72; O 0.16 2.39 1.43; O 1.05 -2.54 -1.05; O 1.98 0.25 2.27; O -1.21 -0.18 2.85; O -2.78 1.70 0.00; O -1.46 -2.98 0.36; O -0.29 2.54 -2.24; O -3.12 -0.81 -1.16; O 1.45 -2.66 1.73", "imaginary_wavenumber_cm⁻¹": 132}, "end": {"metals_about_the_emptied_site": "InGa2"}, "end_over_the_start_eV": {"r²SCAN": 1.49, "HSE06": 1.43, "DD-PBE0": 1.43, "HISS": 1.44, "HSE06, relaxed": 1.45}, "barrier_eV": {"r²SCAN": 1.71, "HSE06": 1.66, "DD-PBE0": 1.66, "HISS": 1.69, "HSE06, relaxed": 1.67}, "barrier's_range_across_methods": {"eV": 0.05, "percent_of_their_mean": 3}, "zero-point_change_eV": 0.03, "rates": {"100 °C": {"prefactor_THz": 0.84, "log10_of_the_rate_per_second": {"r²SCAN": -11.1, "HSE06": -10.5, "DD-PBE0": -10.5, "HISS": -10.8, "HSE06, relaxed": -10.7}, "range_in_decades": 0.7}, "250 °C": {"prefactor_THz": 0.99, "log10_of_the_rate_per_second": {"r²SCAN": -4.5, "HSE06": -4.0, "DD-PBE0": -4.0, "HISS": -4.2, "HSE06, relaxed": -4.1}, "range_in_decades": 0.5}, "400 °C": {"prefactor_THz": 1.1, "log10_of_the_rate_per_second": {"r²SCAN": -0.8, "HSE06": -0.4, "DD-PBE0": -0.4, "HISS": -0.6, "HSE06, relaxed": -0.5}, "range_in_decades": 0.4}}}]}, {"charge": "0", "start": {"vacant_O_site_in_the_perfect_film": {"its_metals_(and_how_many_O_each_has)": "Ga at 1.91 Å (5 O), Zn at 1.95 Å (4 O), Zn at 1.98 Å (4 O), In at 2.20 Å (6 O)", "Bader_charge_e": -1.3, "electron's_potential_energy_over_the_mean_at_O_eV": -0.59}, "trapped_electrons": {"of_the_highest_filled_level": "Zn with 3 O has 15% (and gains 0.42 e), Ga with 3 O has 13% (and gains 0.58 e), Zn with 3 O has 12% (and gains 0.29 e)", "closest_of_those_metals": "Zn–Ga at 2.45 Å, against 3.22 in the perfect film"}}, "search": "14 relaxations at neighbouring places, 29 NEBs and 37 saddles", "ionising": "It can give electrons to the conduction band. In r²SCAN the lowest such way found has its top 0.88 eV over the start. That is only an upper bound, and has no rate, since the band lies well over its true edge at this k-point.", "hops": [{"hop": "the vacancy moves", "saddles_on_the_way": 1, "film's_change": {"furthest_move": "O by 2.22 Å", "move_over_0.5_Å": "3 O, 1 Ga and 1 In", "bonds_broken": "2 In–O", "bonds_made": "2 In–O, 1 Ga–O and 2 Zn–O"}, "saddle": {"its_unstable_mode_moves_most": "O", "moving_O's_metals": "Ga at 1.84 Å (4 O), In at 2.00 Å (4 O), In at 2.22 Å (6 O), Zn at 2.28 Å (4 O)", "atoms_within_3.5_Å_of_the_moving_O_xyz": "O 0.00 0.00 0.00; Ga 0.87 -0.50 1.54; In 0.39 -0.24 -1.95; In -2.03 -0.66 0.61; Zn -0.30 2.17 0.62; O -2.20 0.25 -1.38; O -0.69 -1.40 2.13; O -1.55 1.15 1.80; O 2.44 -1.22 1.06; Zn 2.21 2.08 0.52; O 2.54 -0.84 -2.07; O 1.11 0.38 3.20; O -1.10 3.11 -0.95; O 0.16 1.32 -3.17", "imaginary_wavenumber_cm⁻¹": 141}, "end": {"trapped_electrons": {"of_the_highest_filled_level": "In with 4 O has 26% (and gains 0.76 e), In with 5 O has 10% (and gains 0.26 e)", "closest_of_those_metals": "In–In at 2.99 Å, against 3.39 in the perfect film"}, "metals_about_the_emptied_site": "In2Ga2"}, "end_over_the_start_eV": {"r²SCAN": -0.43, "HSE06": -0.45, "DD-PBE0": -0.43, "HISS": -0.33, "HSE06, relaxed": -0.45}, "barrier_eV": {"r²SCAN": 0.79, "HSE06": 0.99, "DD-PBE0": 1.12, "HISS": 1.39, "HSE06, relaxed": 1.0}, "barrier's_range_across_methods": {"eV": 0.6, "percent_of_their_mean": 56}, "zero-point_change_eV": -0.06, "rates": {"100 °C": {"prefactor_THz": 950.0, "log10_of_the_rate_per_second": {"DD-PBE0": -0.1}}, "250 °C": {"prefactor_THz": 790.0, "log10_of_the_rate_per_second": {"DD-PBE0": 4.1}}, "400 °C": {"prefactor_THz": 720.0, "log10_of_the_rate_per_second": {"DD-PBE0": 6.5}}}, "notes": ["At the saddle, in r²SCAN, HSE06, HISS and relaxed HSE06, the highest filled level lies over the conduction edge or within 0.3 eV of it, so in a larger cell the band may take its electrons."]}]}], "note_on_the_runs": "A run of rough relaxations has up to four, with the time of all and the steps of the longest.", "run_times": ["rough r²SCAN relaxations of a search, in our DFT code, 19 runs (173 atoms): 155 to 2,263 s each on 4 vCPUs (AMD EPYC, Intel Xeon).", "rough r²SCAN bands, with their saddles and descents, in our DFT code, 69 runs (173 atoms): 81 to 3,930 s each on 8 vCPUs (AMD EPYC, AMD EPYC 9755, Intel Xeon).", "rough r²SCAN bands, with their saddles and descents, in our DFT code, 23 runs (173 atoms): 215 to 2,900 s each on 4 vCPUs (AMD EPYC, Intel Xeon).", "a rough r²SCAN saddle and its descents, in our DFT code, 8 runs (173 atoms): 295 to 610 s each on 4 vCPUs (AMD EPYC 9755).", "r²SCAN saddle search and single point, in our DFT code, 7 runs (173 atoms): 178 to 941 s each on 8 vCPUs (AMD EPYC, AMD EPYC 9755, Intel Xeon).", "single points in HSE06, DD-PBE0, HISS, with the search for lower states, in our DFT code, 12 runs (173 atoms): 38 to 146 s each on one H100.", "HSE06 saddle search and single point, in our DFT code, 6 runs (173 atoms): 30 to 52 s each on one H100.", "r²SCAN relaxation and single point, in our DFT code, 6 runs (173 atoms): 171 to 390 s each on 8 vCPUs (AMD EPYC, AMD EPYC 9755, Intel Xeon).", "HSE06 relaxation and single point, in our DFT code, 6 runs (173 atoms): 21 to 28 s each on one H100.", "the whole cell's rough r²SCAN force constants, by finite differences, in our DFT code, 12 runs (173 atoms): 176 to 231 s each on one H100.", "single points in r²SCAN, HSE06, DD-PBE0, HISS, with the search for lower states, in our DFT code, 7 runs (173 atoms): 40 to 63 s each on one H100."]}